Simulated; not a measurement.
{"formula": "LaIrSiP", "space_group": "P4/nmm", "property": "plasma frequency and Fermi velocity", "method": {"name": "r²SCAN", "program": "The DFT code and BoltzTraP2 26.3.1", "known_error": "In our tests on 28 metals, its plasma frequencies missed the measured ones by 13% in the median and were mostly too high, most of all in the magnets Fe and FeSn, at 1.7 and 2.6 times the measured."}, "notes": ["BoltzTraP2 interpolated the bands from 126 irreducible k-points. The sums over the Fermi surface are at 300 K, without spin–orbit coupling. The plasma frequency is Drude's, unscreened. All electrons are taken to have one mean free path λ, which isn't calculated. Correlations that make electrons heavier are left out."], "structure": {"origin_choice": 2, "cell": {"a": 4.148, "c": 9.31}, "sites": [["La", "2c", 0.25, 0.25, 0.3037], ["Ir", "2a", 0.75, 0.25, 0], ["Si", "2c", 0.25, 0.25, 0.872], ["P", "2c", 0.25, 0.25, 0.632]], "relaxed_in": "r²SCAN", "starting_structure": "a guess, made by putting other elements into another crystal's structure, and relaxing or resizing it with learned potentials"}, "values": {"plasma_frequency_eV": 3.35, "rms_fermi_velocity_1e5_m_per_s": 5.02, "resistivity_times_mean_free_path_1e-16_ohm_m2": 22.4, "lowest_plasma_frequency_eV": 3.31, "highest_plasma_frequency_eV": 3.44, "resistivity_times_mean_free_path_along_best_axis_1e-16_ohm_m2": 20.4, "resistivity_times_mean_free_path_along_worst_axis_1e-16_ohm_m2": 23.6}, "ground_state": {"method": "r²SCAN", "program": "dft", "energy_above_hull_meV_per_atom": 0, "magnetic_order": "none"}, "notes_on_the_results": {"notes": ["The plasma frequency is 3.31 eV in the ab plane and 3.44 along c, with a root mean square of 3.35. On their own k-mesh, these sums have 0.34 states per eV and atom at the Fermi level.", "The resistivity times λ is 23.6 × 10⁻¹⁶ Ω m² in the ab plane and 20.4 along c, with a harmonic mean of 22.4."]}, "run_times": {"this_property": ["r²SCAN single point with band energies, 2 runs (8 atoms, 294 k-points): 15 s (bands at 126 k-points) and 17 s (bands at 60 k-points) on 4 vCPUs (AMD EPYC).", "r²SCAN single point with band energies (8 atoms, 294 k-points, bands at 320 k-points): 11 s on 16 vCPUs (AMD EPYC).", "BoltzTraP2, band interpolation and Boltzmann transport, 2 runs (8 atoms, 3 bands): 4 s (60 irreducible k-points) and 5 s (126 irreducible k-points) on 4 vCPUs (AMD EPYC).", "Together these used 5.7 vCPU-minutes."]}}